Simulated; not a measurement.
{"series": "Diffusion of Ar along grain boundaries of Cu (fcc)", "what_changes": "the boundary", "about": "These values are gathered from the members' own records, and the series may have further members that aren't given here. A pair of members is compared in the methods that have both. The methods disagree on it if two put it in opposite orders, each by more than any stated margin, and it's otherwise too close to tell if one is within that margin. Signs are counted likewise. A percentage is null where the mean size is within the margin. Agreement between methods doesn't show that they're right.", "quantities": [{"quantity": "activation energy in the easiest direction, in eV", "methods_and_checks": ["r²SCAN forms and saddles in the DFT code, from a learned potential's search, with the other methods as single points on those structures, scaled to their own lattices. They're at 0 K, with one defect in a small periodic cell. Each activation energy counts from the lowest state in its own cell, so a boundary that binds the mover can have a higher one than the crystal and still carry more. H, B, C, N and O were made to travel only as interstitials. This sort missed its lab check, of activation energies in metals. Differences between guests in one metal were off by 0.41 eV, or 148% of their measured size. Differences between metals' self-diffusion were off by 0.50 eV, or 54% of their measured size. Most guests' measurements are of the triple product, which includes segregation, and were compared with the route's top over the guest in the perfect crystal. The median of three of our higher-energy boundaries stood for a polycrystal. Each was taken in its easiest direction, though a real polycrystal needs the harder ones too."], "members": [{"member": "Σ3 (111)[1-10] symmetric tilt boundary", "r²SCAN": 1.27, "PBEsol": 1.36, "RPBE": 1.11}, {"member": "Σ11 (113)[1-10] symmetric tilt boundary", "r²SCAN": 1.83, "PBEsol": 1.84, "RPBE": 1.66}, {"member": "Σ5 (310)[001] symmetric tilt boundary", "note": "For Ar as an interstitial, or on a site beside an interstitial Cu atom, at the boundary: its highest hop along [001] moves 4 atoms at once, by 7.8 Å in all, in a cell only 9.1 Å wide, so its barrier may depend on that width.", "r²SCAN": 1.81, "PBEsol": 1.76, "RPBE": 1.73}, {"member": "Σ5 (210)[001] symmetric tilt boundary", "note": "For Ar in place of Cu, with one Cu vacancy, at the boundary: its highest hop along [001] moves 6 atoms at once, by 9.2 Å in all, in a cell only 8.8 Å wide, so its barrier may depend on that width.", "r²SCAN": 1.71, "PBEsol": 1.67, "RPBE": 1.53}], "agreement": {"margin": 0.05, "all methods": {"on_each_member's_sign": {"agree": 4, "disagree": 0}, "on_each_pair's_order": {"agree": 5, "disagree": 1}}, "PBEsol against r²SCAN": {"on_each_member's_sign": {"agree": 4, "disagree": 0}, "on_each_pair's_order": {"agree": 5, "disagree": 0, "too_close_to_tell": 1}, "mean_difference": 0.0025, "mean_absolute_difference_as_percent_of_the_mean_size": 2.9, "mean_absolute_difference_in_changes_between_members_as_percent_of_their_mean_size": 26.4}, "RPBE against r²SCAN": {"on_each_member's_sign": {"agree": 4, "disagree": 0}, "on_each_pair's_order": {"agree": 5, "disagree": 0, "too_close_to_tell": 1}, "mean_difference": -0.148, "mean_absolute_difference_as_percent_of_the_mean_size": 8.9, "mean_absolute_difference_in_changes_between_members_as_percent_of_their_mean_size": 17.4}}}, {"quantity": "segregation energy of the lowest state, in eV (negative where it's bound)", "methods_and_checks": ["r²SCAN forms and saddles in the DFT code, from a learned potential's search, with the other methods as single points on those structures, scaled to their own lattices. They're at 0 K, with one defect in a small periodic cell. Each activation energy counts from the lowest state in its own cell, so a boundary that binds the mover can have a higher one than the crystal and still carry more. H, B, C, N and O were made to travel only as interstitials. This sort missed its lab check, of activation energies in metals. Differences between guests in one metal were off by 0.41 eV, or 148% of their measured size. Differences between metals' self-diffusion were off by 0.50 eV, or 54% of their measured size. Most guests' measurements are of the triple product, which includes segregation, and were compared with the route's top over the guest in the perfect crystal. The median of three of our higher-energy boundaries stood for a polycrystal. Each was taken in its easiest direction, though a real polycrystal needs the harder ones too."], "members": [{"member": "Σ3 (111)[1-10] symmetric tilt boundary", "r²SCAN": -0.01, "PBEsol": 0.04, "RPBE": -0.01}, {"member": "Σ11 (113)[1-10] symmetric tilt boundary", "r²SCAN": -1.22, "PBEsol": -1.05, "RPBE": -1.13}, {"member": "Σ5 (310)[001] symmetric tilt boundary", "note": "For Ar as an interstitial, or on a site beside an interstitial Cu atom, at the boundary: its highest hop along [001] moves 4 atoms at once, by 7.8 Å in all, in a cell only 9.1 Å wide, so its barrier may depend on that width.", "r²SCAN": -2.43, "PBEsol": -2.2, "RPBE": -2.25}, {"member": "Σ5 (210)[001] symmetric tilt boundary", "note": "For Ar in place of Cu, with one Cu vacancy, at the boundary: its highest hop along [001] moves 6 atoms at once, by 9.2 Å in all, in a cell only 8.8 Å wide, so its barrier may depend on that width.", "r²SCAN": -2.55, "PBEsol": -2.33, "RPBE": -2.35}], "agreement": {"margin": 0.05, "all methods": {"on_each_member's_sign": {"agree": 3, "disagree": 0, "too_close_to_tell": 1}, "on_each_pair's_order": {"agree": 6, "disagree": 0}}, "PBEsol against r²SCAN": {"on_each_member's_sign": {"agree": 3, "disagree": 0, "too_close_to_tell": 1}, "on_each_pair's_order": {"agree": 6, "disagree": 0}, "mean_difference": 0.167, "mean_absolute_difference_as_percent_of_the_mean_size": 10.8, "mean_absolute_difference_in_changes_between_members_as_percent_of_their_mean_size": 6.7}, "RPBE against r²SCAN": {"on_each_member's_sign": {"agree": 3, "disagree": 0, "too_close_to_tell": 1}, "on_each_pair's_order": {"agree": 6, "disagree": 0}, "mean_difference": 0.117, "mean_absolute_difference_as_percent_of_the_mean_size": 7.6, "mean_absolute_difference_in_changes_between_members_as_percent_of_their_mean_size": 7.8}}}, {"quantity": "activation energy in the easiest direction less the perfect crystal's, in eV", "methods_and_checks": ["r²SCAN forms and saddles in the DFT code, from a learned potential's search, with the other methods as single points on those structures, scaled to their own lattices. They're at 0 K, with one defect in a small periodic cell. Each activation energy counts from the lowest state in its own cell, so a boundary that binds the mover can have a higher one than the crystal and still carry more. H, B, C, N and O were made to travel only as interstitials. This sort missed its lab check, of activation energies in metals. Differences between guests in one metal were off by 0.41 eV, or 148% of their measured size. Differences between metals' self-diffusion were off by 0.50 eV, or 54% of their measured size. Most guests' measurements are of the triple product, which includes segregation, and were compared with the route's top over the guest in the perfect crystal. The median of three of our higher-energy boundaries stood for a polycrystal. Each was taken in its easiest direction, though a real polycrystal needs the harder ones too."], "members": [{"member": "Σ3 (111)[1-10] symmetric tilt boundary", "r²SCAN": -0.04, "PBEsol": -0.08, "RPBE": -0.03}, {"member": "Σ11 (113)[1-10] symmetric tilt boundary", "r²SCAN": 0.52, "PBEsol": 0.4, "RPBE": 0.51}, {"member": "Σ5 (310)[001] symmetric tilt boundary", "note": "For Ar as an interstitial, or on a site beside an interstitial Cu atom, at the boundary: its highest hop along [001] moves 4 atoms at once, by 7.8 Å in all, in a cell only 9.1 Å wide, so its barrier may depend on that width.", "r²SCAN": 0.5, "PBEsol": 0.32, "RPBE": 0.58}, {"member": "Σ5 (210)[001] symmetric tilt boundary", "note": "For Ar in place of Cu, with one Cu vacancy, at the boundary: its highest hop along [001] moves 6 atoms at once, by 9.2 Å in all, in a cell only 8.8 Å wide, so its barrier may depend on that width.", "r²SCAN": 0.4, "PBEsol": 0.23, "RPBE": 0.38}], "agreement": {"margin": 0.05, "all methods": {"on_each_member's_sign": {"agree": 3, "disagree": 0, "too_close_to_tell": 1}, "on_each_pair's_order": {"agree": 5, "disagree": 1}}, "PBEsol against r²SCAN": {"on_each_member's_sign": {"agree": 3, "disagree": 0, "too_close_to_tell": 1}, "on_each_pair's_order": {"agree": 5, "disagree": 0, "too_close_to_tell": 1}, "mean_difference": -0.128, "mean_absolute_difference_as_percent_of_the_mean_size": 34.9, "mean_absolute_difference_in_changes_between_members_as_percent_of_their_mean_size": 26.4}, "RPBE against r²SCAN": {"on_each_member's_sign": {"agree": 3, "disagree": 0, "too_close_to_tell": 1}, "on_each_pair's_order": {"agree": 5, "disagree": 0, "too_close_to_tell": 1}, "mean_difference": 0.015, "mean_absolute_difference_as_percent_of_the_mean_size": 8.2, "mean_absolute_difference_in_changes_between_members_as_percent_of_their_mean_size": 18.0}}}, {"quantity": "activation energy of that mover's dilute flux in the easiest direction less the perfect crystal's, in eV (with the segregation energy counted)", "methods_and_checks": ["r²SCAN forms and saddles in the DFT code, from a learned potential's search, with the other methods as single points on those structures, scaled to their own lattices. They're at 0 K, with one defect in a small periodic cell. Each activation energy counts from the lowest state in its own cell, so a boundary that binds the mover can have a higher one than the crystal and still carry more. H, B, C, N and O were made to travel only as interstitials. This sort missed its lab check, of activation energies in metals. Differences between guests in one metal were off by 0.41 eV, or 148% of their measured size. Differences between metals' self-diffusion were off by 0.50 eV, or 54% of their measured size. Most guests' measurements are of the triple product, which includes segregation, and were compared with the route's top over the guest in the perfect crystal. The median of three of our higher-energy boundaries stood for a polycrystal. Each was taken in its easiest direction, though a real polycrystal needs the harder ones too."], "members": [{"member": "Σ3 (111)[1-10] symmetric tilt boundary", "r²SCAN": -0.05, "PBEsol": -0.05, "RPBE": -0.04}, {"member": "Σ11 (113)[1-10] symmetric tilt boundary", "r²SCAN": -0.7, "PBEsol": -0.65, "RPBE": -0.62}, {"member": "Σ5 (310)[001] symmetric tilt boundary", "note": "For Ar as an interstitial, or on a site beside an interstitial Cu atom, at the boundary: its highest hop along [001] moves 4 atoms at once, by 7.8 Å in all, in a cell only 9.1 Å wide, so its barrier may depend on that width.", "r²SCAN": -1.92, "PBEsol": -1.88, "RPBE": -1.67}, {"member": "Σ5 (210)[001] symmetric tilt boundary", "note": "For Ar in place of Cu, with one Cu vacancy, at the boundary: its highest hop along [001] moves 6 atoms at once, by 9.2 Å in all, in a cell only 8.8 Å wide, so its barrier may depend on that width.", "r²SCAN": -2.15, "PBEsol": -2.1, "RPBE": -1.96}], "agreement": {"margin": 0.05, "all methods": {"on_each_member's_sign": {"agree": 3, "disagree": 0, "too_close_to_tell": 1}, "on_each_pair's_order": {"agree": 6, "disagree": 0}}, "PBEsol against r²SCAN": {"on_each_member's_sign": {"agree": 3, "disagree": 0, "too_close_to_tell": 1}, "on_each_pair's_order": {"agree": 6, "disagree": 0}, "mean_difference": 0.035, "mean_absolute_difference_as_percent_of_the_mean_size": 2.9, "mean_absolute_difference_in_changes_between_members_as_percent_of_their_mean_size": 2.1}, "RPBE against r²SCAN": {"on_each_member's_sign": {"agree": 3, "disagree": 0, "too_close_to_tell": 1}, "on_each_pair's_order": {"agree": 6, "disagree": 0}, "mean_difference": 0.132, "mean_absolute_difference_as_percent_of_the_mean_size": 11.0, "mean_absolute_difference_in_changes_between_members_as_percent_of_their_mean_size": 11.0}}}]}